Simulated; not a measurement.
{"formula": "KY2I7", "space_group": "Cmmm", "property": "Bader charges", "method": {"name": "r²SCAN+rVV10, with Bader's analysis of the density", "program": "our DFT code", "known_error": "In our tests on over 100 crystals, our DFT code's and VASP's mean charges of an element differed by 0.01 e in the median, and by about 0.3 e at most, in perchlorates, where our DFT code's match a calculation with all the electrons."}, "notes": ["A Bader charge is not an oxidation state: in a salt it's usually smaller, and in an alloy it also counts how the atoms share the space.", "Our own script averages the atoms' charges, and gives any maximum of the density on a bond between two like atoms of a non-metal or metalloid to those atoms.", "The values leave out spin–orbit coupling.", "The remaining notes are on the crystal's structure and ground state.", "The gap of a halide in r²SCAN+rVV10 is typically 25 to 35% too narrow, by our tests.", "With spin–orbit coupling a gap in r²SCAN+rVV10 is usually too narrow, so it needn't be nearer the real one than the gap without."], "values": {"mean_charges_e": {"K": 0.91, "Y": 1.97, "I": -0.69}, "mean_basin_volumes_Å3": {"K": 27.5, "Y": 15.8, "I": 51.0}}, "structure": {"cell": {"a": 9.715, "b": 15.459, "c": 5.954}, "sites": [["K", "2a", 0, 0, 0], ["Y", "4j", 0, 0.3012, 0.5], ["I", "2c", 0.5, 0, 0.5], ["I", "4i", 0, 0.2947, 0], ["I", "8q", 0.1878, 0.1371, 0.5]], "relaxed_in": "r²SCAN+rVV10", "starting_structure": "a guess, made by putting other elements into a known structure and scaling its cell"}, "ground_state": {"method": "r²SCAN+rVV10", "program": "our DFT code", "energy_above_hull_meV_per_atom": 127, "magnetic_order": "none"}, "notes_on_the_results": {"notes": ["The basins leave out 7% of the cell, where the density is under 0.001 electrons per bohr³."]}, "run_times": {"this_property": ["Our DFT code, r²SCAN+rVV10 single point with Bader charges (10 atoms, 96 k-points): 45 s on 4 vCPUs (Intel Xeon)."]}}